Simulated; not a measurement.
{"formula": "Ba3LaInSe6", "space_group": "R-3c", "property": "phonon spectrum", "method": {"name": "harmonic phonons by finite displacements in r²SCAN+rVV10", "program": "The DFT code for the forces and phonopy 4.13 for the interpolation, with our own scripts for the force constants and sums", "known_error": "In our tests of r²SCAN on insulators without moments, the highest optical frequency at Γ, without any longitudinal shift, was typically 1.3% from the measured one (91 crystals) and the entropy at 298 K 1.2% (62), with nine in ten within about 6 and 4%, but one soft polar mode was 30% too low."}, "notes": ["The force constants are from frozen waves at 4 distinct wavevectors, on a superlattice that is at least 17 Å across.", "The LO–TO splitting is from Born charges and ε∞ found by perturbation theory with r²SCAN.", "The optical frequencies at Γ are without the shift of the longitudinal modes.", "The sums over the modes are given whether or not the crystal survives to each temperature, and leave out anharmonicity and thermal expansion.", "An instability between the calculated wavevectors could be missed, as could a weak one to a uniform strain.", "The Debye temperature is that of a Debye spectrum with the same mean frequency, and can lie far from the usual one, which rests on the sound waves.", "The dispersion's lines are in the reciprocal axes of the conventional cell, and run from Γ up to the wave that doubles the primitive cell. A point with * is interpolated, which is least sure for the lowest branches, and can make a real mode imaginary. At ζ = 0 the longitudinal modes have their shift for that direction.", "Wavevectors q are in the reciprocal axes of the conventional cell.", "The remaining notes are on the crystal's structure and ground state.", "The gap in r²SCAN+rVV10 is typically 20 to 30% too narrow, by our tests."], "structure": {"cell": {"a": 12.593, "c": 14.663}, "sites": [["Ba", "18e", 0.3829, 0, 0.25], ["La", "6a", 0, 0, 0.25], ["In", "6b", 0, 0, 0], ["Se", "36f", 0.0302, 0.1902, 0.3872]], "relaxed_in": "r²SCAN+rVV10", "starting_structure": "a guess, made by putting other elements into another crystal's structure, and relaxing or resizing it with learned potentials"}, "values": {"has_imaginary_modes": false, "highest_frequency_cm-1": 203, "optical_frequencies_at_gamma_cm-1": [45, 45, 59, 67, 67, 67, 68, 69, 69, 70, 70, 73, 76, 79, 79, 81, 81, 81, 84, 85, 85, 89, 90, 92, 96, 96, 97, 97, 100, 100, 111, 111, 112, 115, 115, 115, 115, 116, 117, 117, 119, 130, 134, 134, 135, 135, 145, 145, 150, 150, 155, 155, 159, 159, 164, 166, 166, 170, 170, 171, 177, 180, 183], "highest_longitudinal_frequency_at_gamma_cm-1": 203, "frequencies_at_zone_boundary_cm-1": {"q = (1/2, 0, 1/2)": [35, 35, 39, 39, 60, 60, 61, 61, 67, 67, 68, 68, 73, 73, 74, 74, 76, 76, 79, 79, 81, 81, 85, 85, 90, 90, 92, 92, 93, 93, 103, 103, 104, 104, 107, 107, 111, 111, 115, 115, 122, 122, 124, 124, 128, 128, 139, 139, 144, 144, 149, 149, 150, 150, 153, 153, 163, 163, 167, 167, 178, 178, 182, 182, 192, 192], "q = (0, 1/2, 1)": [43, 44, 45, 54, 54, 55, 56, 57, 68, 68, 70, 71, 72, 73, 73, 74, 75, 77, 78, 81, 84, 85, 86, 87, 88, 89, 91, 92, 92, 95, 99, 99, 102, 102, 103, 106, 108, 114, 115, 116, 117, 118, 119, 120, 125, 133, 134, 136, 137, 137, 147, 149, 150, 156, 156, 157, 160, 169, 171, 173, 175, 182, 183, 183, 187, 199], "q = (0, 0, 3/2)": [55, 55, 55, 55, 56, 56, 61, 61, 61, 61, 61, 61, 69, 69, 69, 69, 80, 80, 80, 80, 80, 80, 83, 83, 93, 93, 93, 93, 96, 96, 102, 102, 102, 102, 102, 102, 112, 112, 112, 112, 120, 120, 120, 120, 124, 124, 138, 138, 138, 138, 142, 142, 151, 151, 151, 151, 168, 168, 178, 178, 183, 183, 183, 183, 190, 190]}, "dispersion_cm-1": {"(ζ, 0, 0)": {"ζ = 0": [0, 0, 0, 45, 45, 59, 67, 67, 67, 68, 69, 69, 70, 70, 73, 76, 79, 79, 81, 81, 81, 85, 85, 85, 89, 90, 92, 96, 96, 97, 100, 100, 111, 111, 112, 114, 115, 115, 115, 116, 117, 117, 119, 124, 130, 134, 134, 135, 135, 145, 145, 150, 150, 155, 159, 159, 159, 164, 166, 166, 170, 171, 177, 180, 183, 203], "ζ = 3/4*": [42, 43, 46, 48, 57, 59, 60, 60, 62, 63, 66, 70, 72, 72, 73, 75, 77, 78, 79, 82, 82, 83, 84, 86, 87, 90, 93, 94, 95, 96, 98, 100, 100, 105, 108, 108, 109, 112, 112, 115, 117, 118, 120, 121, 125, 129, 134, 134, 136, 141, 143, 151, 151, 155, 156, 160, 160, 167, 168, 172, 176, 182, 183, 187, 191, 195], "ζ = 3/2": [43, 44, 45, 54, 54, 55, 56, 57, 68, 68, 70, 71, 72, 73, 73, 74, 75, 77, 78, 81, 84, 85, 86, 87, 88, 89, 91, 92, 92, 95, 99, 99, 102, 102, 103, 106, 108, 114, 115, 116, 117, 118, 119, 120, 125, 133, 134, 136, 137, 137, 147, 149, 150, 156, 156, 157, 160, 169, 171, 173, 175, 182, 183, 183, 187, 199]}, "(ζ, ζ, 0)": {"ζ = 0": [0, 0, 0, 45, 45, 59, 67, 67, 67, 68, 69, 69, 70, 70, 73, 76, 79, 79, 81, 81, 81, 85, 85, 85, 89, 90, 92, 96, 96, 97, 100, 100, 111, 111, 112, 114, 115, 115, 115, 116, 117, 117, 119, 124, 130, 134, 134, 135, 135, 145, 145, 150, 150, 155, 159, 159, 159, 164, 166, 166, 170, 171, 177, 180, 183, 203], "ζ = 1/3*": [34, 36, 46, 50, 54, 55, 59, 62, 65, 65, 70, 71, 71, 72, 73, 75, 77, 77, 79, 80, 82, 82, 86, 87, 88, 90, 91, 94, 95, 96, 98, 101, 104, 105, 107, 108, 110, 112, 114, 116, 116, 119, 121, 121, 127, 131, 134, 136, 137, 140, 147, 149, 150, 154, 156, 159, 160, 165, 170, 171, 177, 179, 180, 183, 185, 200], "ζ = 1/2": [43, 44, 45, 54, 54, 55, 56, 57, 68, 68, 70, 71, 72, 73, 73, 74, 75, 77, 78, 81, 84, 85, 86, 87, 88, 89, 91, 92, 92, 95, 99, 99, 102, 102, 103, 106, 108, 114, 115, 116, 117, 118, 119, 120, 125, 133, 134, 136, 137, 137, 147, 149, 150, 156, 156, 157, 160, 169, 171, 173, 175, 182, 183, 183, 187, 199]}, "(0, 0, ζ)": {"ζ = 0": [0, 0, 0, 45, 45, 59, 67, 67, 67, 68, 69, 69, 70, 70, 73, 76, 79, 79, 81, 81, 81, 85, 85, 85, 89, 90, 92, 96, 96, 97, 97, 100, 100, 111, 111, 112, 115, 115, 115, 115, 116, 117, 117, 125, 134, 134, 135, 135, 145, 145, 150, 150, 155, 155, 159, 159, 164, 166, 166, 170, 170, 171, 176, 180, 183, 203], "ζ = 3/4*": [34, 34, 52, 52, 55, 59, 61, 61, 64, 64, 64, 66, 72, 72, 72, 74, 74, 75, 83, 83, 83, 85, 86, 86, 88, 90, 90, 95, 96, 96, 98, 102, 102, 105, 108, 108, 111, 111, 115, 115, 116, 120, 120, 125, 125, 125, 133, 137, 137, 142, 142, 150, 150, 158, 158, 161, 161, 161, 164, 170, 179, 181, 187, 187, 187, 198], "ζ = 3/2": [55, 55, 55, 55, 56, 56, 61, 61, 61, 61, 61, 61, 69, 69, 69, 69, 80, 80, 80, 80, 80, 80, 83, 83, 93, 93, 93, 93, 96, 96, 102, 102, 102, 102, 102, 102, 112, 112, 112, 112, 120, 120, 120, 120, 124, 124, 138, 138, 138, 138, 142, 142, 151, 151, 151, 151, 168, 168, 178, 178, 183, 183, 183, 183, 190, 190]}}, "density_of_states": {"bin_width_cm-1": 20, "percent_of_modes": [0, 2, 8, 19, 18, 17, 10, 11, 9, 6, 0]}, "mean_frequency_cm-1": 109, "mean_frequency_by_element_cm-1": {"Ba": 82, "La": 110, "In": 113, "Se": 122}, "debye_temperature_of_the_mean_frequency_K": 209, "widest_gap_cm-1": 0, "zero_point_energy_meV_per_atom": 20.3, "vibrational_free_energy_meV_per_atom": {"50 K": 19, "100 K": 13, "200 K": -15, "298 K": -55, "600 K": -220, "1000 K": -499}, "vibrational_entropy_J_per_K_mol_atoms": {"50 K": 6.9, "100 K": 18.3, "200 K": 33.7, "298 K": 43.3, "600 K": 60.5, "1000 K": 73.1}, "isochoric_heat_capacity_J_per_K_mol_atoms": {"50 K": 12.3, "100 K": 20.1, "200 K": 23.6, "298 K": 24.3, "600 K": 24.8, "1000 K": 24.9}, "isochoric_specific_heat_at_298_K_J_per_g_K": 0.235, "mean_on_site_force_constant_N_per_m": {"Ba": 59, "La": 118, "In": 100, "Se": 77}, "rms_displacement_along_one_axis_at_298_K_Å": {"Ba": 0.106, "La": 0.096, "In": 0.097, "Se": 0.104}, "rms_displacement_along_one_axis_at_0_K_Å": {"Ba": 0.041, "La": 0.037, "In": 0.04, "Se": 0.045}, "rms_displacement_by_axis_at_298_K_Å": {"Ba": {"c": 0.106, "perpendicular to c": 0.106}, "La": {"c": 0.085, "perpendicular to c": 0.102}, "In": {"c": 0.087, "perpendicular to c": 0.102}, "Se": {"c": 0.098, "perpendicular to c": 0.106}}}, "ground_state": {"method": "r²SCAN+rVV10", "program": "dft", "energy_above_hull_meV_per_atom": 0, "magnetic_order": "none"}, "notes_on_the_results": {"notes": ["The zone's boundary is listed only where a wave doubles the cell. The softest mode there has 41% of its kinetic energy on Se, 36% on Ba and 16% on La, and moves the atoms mostly perpendicular to c.", "The spectrum has no gap wider than 6 cm⁻¹."]}, "run_times": {"this_property": ["r²SCAN+rVV10 single point, 57 runs: from 8 s (22 atoms, 4×4×4 k-mesh) to 3.5 min (44 atoms, 32 k-points) on 16 vCPUs, summing to 47 min.", "r²SCAN DFPT permittivity and Born charges with their ground state (22 atoms, 3×3×3 k-mesh, further k-points of its own for the field's response): 22 s on 16 vCPUs (AMD EPYC).", "phonopy, phonon spectrum and thermal properties from given force constants (22 atoms): 5 s on 4 vCPUs (Intel Xeon).", "phonopy, phonon density of states from given force constants (22 atoms): 2 s on 4 vCPUs (Intel Xeon).", "phonopy, phonon dispersion from given force constants (22 atoms): 2 s on 4 vCPUs (Intel Xeon).", "Together these used 13 vCPU-hours."]}}